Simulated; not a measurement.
{"material": "amorphous Ge₂₀Te₈₀", "family": "chalcogenide glasses", "design": {"Ge": 20, "As": 0, "Sb": 0, "Si": 0, "Ga": 0, "chalcogens": {"Te": 100}}, "nominal_atomic_percent": {"Ge": 20, "Te": 80.0}, "method": "One small cell of this glass, which a learned potential quenched from the melt. r²SCAN-D3 in the DFT code relaxed the atoms without spin, in a cell whose volume the potential had set, and HSE06 was run on the result. A gap lies between a cell's highest filled and lowest empty levels at Γ. The gap without tail states leaves about four orbitals per hundred atoms out of each band. The formation energy is from the elements' crystals, with no correction. The quench is many orders of magnitude faster than any real melt's, and the glass has no hydrogen or pores, so a deposited film may be denser or lighter. This composition may crystallise or unmix when it is really melted. In tests r²SCAN-D3 lowered the potential's resting cells by 20 to 75 meV/atom, so the potential's structures are approximate.", "check_against_measurements": "None of these values has been checked against measurements.", "atoms_in_the_cell": {"Ge": 16, "Te": 64}, "shows_crystalline_order": false, "formation_energy_ev_per_atom": 0.082, "r2scan_gap_ev": 0.316, "r2scan_gap_without_tail_states_ev": 0.921, "hse06_gap_ev": 0.445, "hse06_gap_without_tail_states_ev": 1.228, "relaxation": {"converged": true, "steps": 21, "energy_change_ev": -3.006, "largest_force_left_ev_per_angstrom": 0.042}, "structure_from_the_learned_potential": {"cubic_cell_side_angstrom": 14.225, "positions_angstrom": {"Ge": [[11.933, 5.669, 7.609], [6.508, 0.602, 6.24], [6.145, 1.723, 12.583], [10.228, 8.362, 5.103], [6.907, 5.377, 12.584], [12.07, 2.519, 10.825], [10.182, 4.798, 4.46], [4.083, 5.373, 9.491], [9.144, 2.35, 7.43], [0.366, 6.023, 10.465], [14.07, 4.847, 0.095], [8.66, 14.14, 10.143], [11.707, 6.026, 2.822], [13.253, 13.528, 10.487], [2.4, 0.013, 3.685], [13.961, 7.189, 2.937]], "Te": [[4.795, 5.475, 3.517], [0.549, 10.051, 11.918], [3.823, 2.927, 12.863], [2.703, 7.184, 10.8], [3.089, 2.931, 6.551], [12.448, 8.096, 6.455], [4.564, 5.427, 13.764], [7.263, 10.618, 1.828], [10.671, 10.601, 12.408], [3.303, 11.779, 3.734], [5.974, 13.86, 14.123], [12.919, 1.161, 8.684], [11.397, 3.181, 6.168], [6.665, 5.362, 9.986], [8.742, 9.407, 9.203], [0.34, 3.831, 11.928], [1.224, 5.783, 4.567], [1.484, 3.314, 1.497], [1.502, 9.472, 8.54], [3.109, 2.91, 9.341], [6.811, 9.849, 4.461], [4.18, 6.115, 6.945], [8.171, 3.204, 13.383], [12.339, 11.834, 6.861], [4.345, 1.703, 3.127], [13.958, 9.652, 3.836], [6.123, 0.778, 10.151], [6.539, 8.314, 7.907], [11.112, 12.293, 2.348], [8.769, 6.391, 6.033], [12.952, 10.749, 13.953], [9.251, 10.736, 5.553], [4.085, 8.132, 3.307], [14.056, 3.534, 3.733], [6.03, 8.427, 0.626], [2.75, 8.475, 6.106], [7.31, 5.649, 2.34], [7.471, 10.954, 11.159], [8.52, 3.303, 3.136], [2.212, 12.15, 12.769], [4.829, 11.046, 10.293], [1.687, 13.726, 10.603], [0.248, 5.047, 8.076], [1.435, 10.766, 1.906], [12.128, 0.444, 12.523], [11.508, 4.722, 0.549], [6.429, 14.191, 3.706], [9.898, 0.37, 1.46], [6.783, 3.196, 6.646], [1.22, 0.831, 5.942], [8.173, 7.551, 13.238], [10.31, 8.205, 2.486], [0.741, 7.244, 0.523], [5.432, 11.179, 7.591], [12.621, 7.652, 10.981], [0.87, 11.887, 7.211], [9.343, 2.648, 10.054], [10.791, 5.756, 10.059], [8.607, 13.267, 13.586], [12.95, 13.5, 4.063], [8.835, 13.92, 7.276], [11.748, 11.434, 9.751], [4.295, 13.776, 7.219], [0.429, 0.033, 1.939]]}}, "structure_relaxed_by_dft": {"cubic_cell_side_angstrom": 14.225, "positions_angstrom": {"Ge": [[11.891, 5.588, 7.426], [6.427, 0.431, 6.073], [6.179, 1.499, 12.368], [10.054, 8.257, 5.147], [6.914, 5.12, 12.789], [11.606, 3.075, 10.553], [10.066, 4.721, 4.263], [4.217, 5.614, 9.606], [9.135, 2.293, 6.968], [0.363, 6.211, 10.569], [14.044, 4.797, 14.177], [8.75, 14.208, 9.908], [11.597, 5.936, 2.685], [12.974, 14.164, 10.619], [2.252, 0.041, 3.887], [13.845, 7.013, 2.934]], "Te": [[4.522, 5.551, 3.789], [0.987, 10.495, 12.523], [3.944, 2.886, 12.485], [2.748, 7.131, 11.244], [2.913, 3.095, 6.552], [12.199, 8.159, 6.607], [5.049, 4.686, 0.336], [7.05, 10.519, 1.694], [10.772, 10.685, 12.9], [3.208, 11.813, 3.754], [5.973, 13.998, 0.055], [12.691, 1.575, 8.6], [10.989, 2.447, 5.087], [6.626, 6.309, 10.477], [9.223, 9.202, 9.083], [0.178, 3.905, 11.762], [0.976, 5.637, 4.673], [1.623, 3.283, 1.123], [1.94, 9.565, 9.383], [3.452, 3.118, 9.478], [6.395, 9.42, 4.287], [4.327, 6.346, 7.119], [8.383, 2.922, 12.787], [12.881, 12.121, 7.401], [4.258, 1.612, 3.143], [13.839, 9.481, 3.9], [6.107, 0.347, 10.073], [6.926, 8.111, 7.836], [11.35, 11.445, 2.744], [8.663, 6.182, 5.993], [13.035, 11.384, 0.053], [8.955, 10.586, 5.256], [3.744, 8.177, 3.625], [0.22, 3.243, 3.497], [6.421, 8.816, 13.903], [2.455, 8.617, 6.714], [6.887, 6.089, 2.253], [7.989, 11.213, 10.568], [8.273, 3.741, 2.627], [2.363, 12.835, 12.585], [5.223, 10.621, 10.086], [1.36, 0.001, 10.43], [0.264, 5.42, 8.141], [1.42, 10.623, 2.003], [11.687, 1.183, 12.504], [11.545, 4.422, 0.562], [6.505, 0.049, 3.428], [9.999, 13.775, 1.746], [6.64, 3.016, 6.418], [1.241, 0.904, 6.251], [8.552, 6.982, 13.683], [10.127, 8.077, 2.529], [0.667, 7.212, 0.521], [5.541, 10.919, 7.373], [12.578, 7.695, 11.331], [1.332, 11.385, 7.205], [9.008, 2.957, 9.541], [10.888, 5.95, 10.034], [8.534, 12.753, 13.826], [12.902, 13.322, 4.147], [8.803, 13.843, 7.131], [12.08, 11.729, 10.035], [4.284, 13.473, 7.01], [0.226, 0.289, 2.152]]}}, "run_times": ["a learned potential's quench at 0.5 K/ps in LAMMPS, 4 melts to a run, 4 runs (400 atoms): 4,425 to 6,934 s each on 4 vCPUs (AMD EPYC, Intel Xeon).", "a learned potential's quench of 6 small cells in LAMMPS (80 atoms): 239 s on 4 vCPUs (AMD EPYC).", "r²SCAN-D3 relaxation, 6 runs (80 atoms): 156 to 658 s each on 16 vCPUs (AMD EPYC, Intel Xeon).", "r²SCAN-D3 single point, 6 runs (80 atoms): 8 to 53 s each on 16 vCPUs (AMD EPYC, Intel Xeon).", "HSE06 single point, 6 runs (80 atoms): 32 to 57 s each on 16 vCPUs (AMD EPYC, Intel Xeon)."]}